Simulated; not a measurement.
{"property": "how strain changes a point defect's energies", "host": "monoclinic HfO2", "formula": "HfO2", "defect": "In on a site of Hf paired with an interstitial Li", "symbol": "In_Hf–Li_i", "method": "Plane-wave PAW DFT, in a supercell of 144 sites with one k-point away from Γ, Gaussian smearing of 0.01 eV and no symmetry, at 0 K and without vibrations, dispersion or spin–orbit coupling. Each charge starts from its own lowest site, structure and spin, which a search of many sites, rebonded shapes and random moves had found in r²SCAN and HSE06, without strain and with an older build. HSE06 relaxed the atoms to 0.005 eV/Å without strain, and to 0.01 at each strain of the series. DD-r²SCAN, r²SCAN and HSEsol each moved the atoms again, without strain. Each method has its own lattice and elastic constants, and its cutoff's middle is 510 eV in HSE06, 570 eV in DD-r²SCAN, 570 eV in r²SCAN and 570 eV in HSEsol. DD-r²SCAN is a dielectric-dependent global hybrid on r²SCAN, whose 22.0% of exact exchange is the inverse of r²SCAN's optical permittivity. Each relaxed cell was searched for lower electronic states, with an open shell's net spin held. A strained one starts from the unstrained structure and magnetic order, so another form may come lower under strain. Dipoles come from the stress less the perfect supercell's, averaged over the defect's own symmetry. Charged formation energies have Kumagai and Oba's correction, with r²SCAN's static permittivity and its slope in the strain. Their dipoles take the band edge's own slope, in place of the program's estimated offset.", "known_error": "Against measurements, and as a share of their mean size, HSE06 missed the volumes of 12 dopants in Si, Ge, GaAs and diamond by 20% on average, the pressure shifts of 16 levels in Si, Ge, GaAs and InP by 19%, and the traceless dipoles of 6 defects in Si and diamond by 26%, with every clear sign right. Most of those levels' shifts are largely the band's own. No other host was checked, and so no oxide or nitride.", "definitions": "Strain and stress are positive in tension. The conventional cell's a lies along x and its b in the plane of x and y, and tensors are listed as xx, yy, zz, yz, xz and xy. The elastic dipole is minus the formation energy's slope in the strain, with the atoms' chemical potentials fixed. The relaxation volume is that energy's slope in the pressure, where 1 Å³ is 6.24 meV/GPa. It's the crystal's change of volume at a fixed number of sites. An atom's listed neighbours are only its nearest, and may leave out bonds that are over about a tenth longer. A charged defect's values depend on where its electrons go, and have the Fermi level tied to the valence band's top unless they name the conduction band. Where a strain splits either edge, dipoles and slopes take its mean, while the series takes the highest valence state and the lowest conduction one. Under biaxial strain the crystal is a film on the named plane with a free face, and under uniaxial stress a bar along the named direction with free sides, both by linear elasticity. The values hold only for the printed form and its copies under the host's symmetry. Any form on an unlike site or along an unlike bond wasn't strained, though it can lie close in energy and have slopes of the other sign.", "notes": ["By the search it can also take the charge -2, at which it wasn't strained.", "All the methods share a supercell and k-point that needn't have the host's symmetry. Where an unpaired electron has nearly equal orbitals to choose from, that can pick one or turn the dipole.", "r²SCAN has no value for the charge +1, since a carrier spread over the supercell."], "host_crystal": {"space_group": "P2_1/c", "a_b_c_Å": {"HSE06": [5.127, 5.174, 5.302], "DD-r²SCAN": [5.102, 5.164, 5.274], "r²SCAN": [5.113, 5.182, 5.295], "HSEsol": [5.083, 5.153, 5.247]}, "β_in_HSE06_degrees": 99.6, "volume_per_atom_Å3": {"HSE06": 11.56, "DD-r²SCAN": 11.42, "r²SCAN": 11.53, "HSEsol": 11.3}, "bulk_modulus_GPa": {"HSE06": 209, "DD-r²SCAN": 202, "r²SCAN": 195, "HSEsol": 197}, "elastic_constants_in_HSE06_GPa": {"C11": 358, "C12": 180, "C13": 107, "C15": 45, "C22": 421, "C23": 174, "C25": -9, "C33": 305, "C35": 2, "C44": 97, "C46": -11, "C55": 101, "C66": 141}, "band_gap_eV": {"HSE06": 5.72, "DD-r²SCAN": 6.59, "r²SCAN": 4.59, "HSEsol": 5.64}, "gap_under_pressure_meV_per_GPa": {"HSE06": 0.4, "DD-r²SCAN": 7.8, "r²SCAN": 5.4, "HSEsol": 11.3}, "dipole_to_add_per_unit_charge_for_the_conduction_band_in_HSE06_eV": [0.9, 1.7, -2.1, 0.0, -2.7, 0.0]}, "states": [{"charge": 1, "net_spin_μB": 1, "structure_in_HSE06": {"point_group_within_0.04_Å": "1", "in_words": "One In has 6 O at 2.11 to 2.27 Å, 1 Li at 2.36 Å and 1 O at 2.46 Å, and lies 0.24 Å from a site of Hf, which in the perfect crystal has 7 neighbours at a mean 2.15 Å. One Li lies between the sites, with 2 O at 1.83 to 1.91 Å, 3 O at 2.06 to 2.14 Å, 1 In at 2.36 Å and 1 Hf at 2.62 Å. The largest moments, in μB, are 0.45 on O and 0.41 on O.", "nearest_atoms_Å": ["Li -0.70 -0.20 0.95", "In 0.68 0.18 -0.93", "O -1.59 -1.67 1.58", "O -1.05 0.79 2.54", "O -0.60 1.63 0.01", "O 2.19 1.39 -1.79", "O 1.17 -1.22 0.70", "O -1.20 -0.85 -1.03", "O 1.72 -1.38 -1.98", "O -0.20 0.90 -2.90", "O 1.77 1.31 0.96", "Hf -2.89 -0.23 2.39", "O 0.17 1.58 -5.11"]}, "Bader_charges_and_volumes_in_HSE06": "In +2.00 e and 10.8 Å³; Li +0.88 e and 2.7 Å³; the perfect host's Hf +2.77 e and 9.8 Å³; the perfect host's O -1.39 e and 12.5 Å³", "elastic_dipole_eV": {"HSE06": [8.5, 7.0, 7.2, 0.9, -1.7, 3.3], "DD-r²SCAN": [7.7, 7.4, 6.6, 0.8, -2.2, 1.2], "HSEsol": [7.9, 7.4, 6.5, 1.0, -1.9, 3.2]}, "relaxation_volume_Å3": {"HSE06": 6.2, "DD-r²SCAN": 6.1, "HSEsol": 6.2}, "relaxation_volume_with_the_Fermi_level_at_the_conduction_band_Å3": {"HSE06": 6.2, "DD-r²SCAN": 7.3, "HSEsol": 8.0}, "slopes_of_the_formation_energy": {"meV_per_%_of_biaxial_strain": {"(0 0 1)": {"HSE06": -95, "DD-r²SCAN": -95, "HSEsol": -97}}, "meV_per_%_of_strain_under_uniaxial_stress": {"[1 0 0]": {"HSE06": -57, "DD-r²SCAN": -54, "HSEsol": -54}}}}, {"charge": 0, "net_spin_μB": 0, "structure_in_HSE06": {"point_group_within_0.1_Å": "1", "in_words": "One In has 6 O at 2.13 to 2.23 Å, 1 Li at 2.37 Å and 1 O at 2.46 Å, and lies 0.23 Å from a site of Hf, which in the perfect crystal has 7 neighbours at a mean 2.15 Å. One Li lies between the sites, with 5 O at 1.84 to 2.14 Å, 1 In at 2.37 Å and 1 Hf at 2.62 Å.", "nearest_atoms_Å": ["Li -0.70 -0.22 0.94", "In 0.68 0.20 -0.93", "O -1.59 -1.69 1.60", "O -1.04 0.78 2.55", "O -1.20 -0.87 -0.97", "O -0.61 1.63 0.06", "O 1.18 -1.23 0.71", "O -0.19 0.89 -2.74", "O 2.25 1.37 -1.79", "O 1.74 -1.39 -1.98", "O 1.78 1.31 0.97", "Hf -2.88 -0.24 2.39"]}, "Bader_charges_and_volumes_in_HSE06": "In +2.00 e and 10.7 Å³; Li +0.88 e and 2.6 Å³", "elastic_dipole_eV": {"HSE06": [6.6, 5.4, 5.8, -1.0, -2.9, 3.2], "DD-r²SCAN": [6.4, 5.2, 5.7, -1.0, -3.2, 3.2], "r²SCAN": [6.8, 5.7, 6.1, -1.0, -3.0, 3.1], "HSEsol": [6.4, 5.2, 6.1, -1.0, -3.1, 3.1]}, "relaxation_volume_Å3": {"HSE06": 5.1, "DD-r²SCAN": 5.4, "r²SCAN": 5.8, "HSEsol": 5.7}, "slopes_of_the_formation_energy": {"meV_per_%_of_biaxial_strain": {"(0 0 1)": {"HSE06": -77, "DD-r²SCAN": -71, "r²SCAN": -76, "HSEsol": -67}}, "meV_per_%_of_strain_under_uniaxial_stress": {"[1 0 0]": {"HSE06": -52, "DD-r²SCAN": -56, "r²SCAN": -56, "HSEsol": -55}}}}], "levels": [{"transition": "(+1/0)", "above_the_valence_band_eV": {"HSE06": 0.33, "DD-r²SCAN": 0.74, "HSEsol": 0.28}, "growth_of_its_distance_from_the_valence_band_meV_per_GPa": {"HSE06": -7, "DD-r²SCAN": -4, "HSEsol": -3}, "growth_of_its_distance_from_the_conduction_band_meV_per_GPa": {"HSE06": 7, "DD-r²SCAN": 12, "HSEsol": 14}}], "agreement_of_the_methods": "Each of the defect's volumes and slopes has 3 to 4 methods. Of the 9 that aren't close to zero, they agree on every sign, and their range is a median 12% of the largest size. They agree on the order of the charges' volumes.", "series_in_HSE06": {"hydrostatic_pressure": {"volume_change_%": [-1.5, 0.0, 1.5], "pressure_GPa": [3.05, 0.0, -3.16], "band_gap_eV": [5.732, 5.718, 5.723], "charge_+1": {"change_in_formation_energy_meV": [117, 0, -123], "the_same_at_the_conduction_band_meV": [131, 0, -118], "mean_distance_from_In_to_its_6_nearest_O_Å": [2.166, 2.173, 2.181], "mean_distance_from_Li_to_its_2_nearest_O_Å": [1.866, 1.872, 1.874]}, "charge_0": {"change_in_formation_energy_meV": [99, 0, -101], "mean_distance_from_In_to_its_6_nearest_O_Å": [2.159, 2.166, 2.174], "mean_distance_from_Li_to_its_3_nearest_O_Å": [1.953, 1.94, 1.934]}, "(+1/0)_above_the_valence_band_eV": [0.307, 0.325, 0.348]}, "biaxial_strain_on_(0 0 1)": {"strain_%": [-2.0, -1.0, 0.0, 1.0, 2.0], "stress_GPa": [-8.91, -4.41, 0.0, 4.24, 8.28], "volume_change_per_unit_strain": 1.08, "band_gap_eV": [5.882, 5.782, 5.718, 5.67, 5.63], "rise_of_the_valence_top_beyond_its_mean_slope_meV": [-37, -8, 0, -7, -28], "charge_+1": {"change_in_formation_energy_meV": [145, 85, 0, -102, -218], "the_same_at_the_conduction_band_meV": [309, 149, 0, -150, -306], "mean_distance_from_In_to_its_6_nearest_O_Å": [2.149, 2.161, 2.173, 2.186, 2.198], "mean_distance_from_Li_to_its_2_nearest_O_Å": [1.845, 1.862, 1.872, 1.875, 1.872]}, "charge_0": {"change_in_formation_energy_meV": [156, 77, 0, -77, -158], "mean_distance_from_In_to_its_6_nearest_O_Å": [2.141, 2.154, 2.166, 2.179, 2.192], "mean_distance_from_Li_to_its_3_nearest_O_Å": [1.9, 1.923, 1.94, 1.959, 1.983]}, "(+1/0)_above_the_valence_band_eV": [0.337, 0.317, 0.325, 0.35, 0.385]}, "uniaxial_stress_along_[1 0 0]": {"strain_%": [-1.0, 0.0, 1.0], "stress_GPa": [-2.48, 0.0, 2.59], "volume_change_per_unit_strain": 0.49, "band_gap_eV": [5.737, 5.718, 5.7], "charge_+1": {"change_in_formation_energy_meV": [56, 0, -60], "the_same_at_the_conduction_band_meV": [74, 0, -78], "mean_distance_from_In_to_its_6_nearest_O_Å": [2.172, 2.173, 2.176], "mean_distance_from_Li_to_its_2_nearest_O_Å": [1.867, 1.872, 1.878]}, "charge_0": {"change_in_formation_energy_meV": [51, 0, -54], "mean_distance_from_In_to_its_6_nearest_O_Å": [2.164, 2.166, 2.17], "mean_distance_from_Li_to_its_3_nearest_O_Å": [1.957, 1.94, 1.926]}, "(+1/0)_above_the_valence_band_eV": [0.321, 0.325, 0.332]}}, "run_times": ["HSE06 relaxation and search for lower states of the perfect supercell, in the DFT code (144 atoms): 42 s on one H200.", "HSE06 relaxation and search for lower states, in the DFT code, 2 runs (145 atoms): 52 to 64 s each on one H100.", "HSE06 relaxations and searches for lower states under strain of the perfect supercell, in the DFT code, 2 runs (144 atoms): 76 to 92 s each on one H200.", "HSE06 relaxations and searches for lower states under strain of the perfect supercell, in the DFT code (144 atoms): 138 s on one H100.", "HSE06 relaxations and searches for lower states under strain, in the DFT code, 2 runs (145 atoms): 274 to 295 s each on one H100.", "DD-r²SCAN relaxation and search for lower states of the perfect supercell, in the DFT code (144 atoms): 56 s on one H200.", "DD-r²SCAN relaxation and search for lower states, in the DFT code, 2 runs (145 atoms): 56 to 103 s each on one H100.", "r²SCAN relaxation and search for lower states of the perfect supercell, in the DFT code (144 atoms): 178 s on 16 vCPUs (AMD EPYC).", "r²SCAN relaxation and search for lower states, in the DFT code, 2 runs (145 atoms): 290 to 350 s each on 16 vCPUs (AMD EPYC 9755, Intel Xeon 6975P-C).", "HSEsol relaxation and search for lower states of the perfect supercell, in the DFT code (144 atoms): 58 s on one H100.", "HSEsol relaxation and search for lower states, in the DFT code, 2 runs (145 atoms): 56 to 64 s each on one H100."]}